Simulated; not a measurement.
{"material": "I4/mcm Ta₂Ni(110) on F-43m CdSe(110)", "family": "metals on semiconductors and insulators", "design": {"substrate": "CdSe F-43m", "film": "Ta2Ni", "fit": 1}, "method": "One abrupt interface between two stoichiometric slabs in vacuum, at 0 K, with the film strained to the substrate. Indices are on the axes of each space group's standard setting. Each crystal was relaxed beforehand in r²SCAN+rVV10 in VASP. The learned potential PET-MAD ranked its faces and endings, and with D3 chose the arrangement, and but for magnetic metals and some other magnets set the film's thinning and inner displacements and each slab's far face, which DFT holds as they are. r²SCAN+rVV10 in our DFT code (PAW, 480 eV, dipole correction) relaxed up to 6 Å on each side of the interface, and the same atoms of each slab alone, for up to three pairs of endings. The values are those of the pair with the highest work of separation less the cost of its two cuts, which is the potential's less what the bare slabs gain in DFT. Band edges are those of the unstrained bulk crystals in HSE06, plus any spin–orbit shift from r²SCAN in VASP, lined up by the atoms' potentials in each slab's middle, and followed to the interface along any field there.", "check_against_measurements": {"summary": "The barriers were compared with published measurements on 249 pairs, whatever face was measured and with a pair's two barriers related by its measured gap, and were 0.45 eV off for electrons and 0.53 for holes (root mean square), with the largest misses on wide gaps. Their differences between two substrates under one metal beat predicting none, though for electrons only narrowly without the gaps of over 5 eV, but those between two metals on one substrate didn't: they were 0.44 eV off against 0.38, though 70% of those measured at 0.2 eV or more had the right sign. The works were compared with those of 62 pairs, mostly from liquid drops on ceramics or glass and then raised by 28% (the median by which the solid metals' calculated surface energies exceed their liquids' measured surface tensions), and were 0.76 J/m² too high on average, most of all on nitrides, SiC and diamond, and their differences were worse than predicting none (1.04 against 0.54 J/m²). The dipole is unchecked. Where two metals' barriers were calculated to differ by 0.65 eV or more, the measured difference was typically a third of that, so a ranking of metals is the calculation's, and may not hold in real contacts. The 25 electron barriers that were calculated at 0.6 eV or less, with 1.5 eV or more for holes, were 0.5 eV too low on average. About a fifth of the library was added after this comparison: most of its magnets, ordered alloys and semimetals, every crystal of over 24 atoms, and those with Pr, Nd or a noble gas. Eleven electron barriers with those metals, seven of them Cr's, were then 0.77 eV off, or 0.43 without Cr on BN, which was 2.2 eV too low. Three more were stopped unfinished.", "properties": {"electron barrier": {"bar": "missed, with an error in a change of substrate of 0.63 eV, against a bar of 0.40 and 1.31 for predicting no change", "least_change_taken_as_resolved": "0.65 eV"}, "hole barrier": {"bar": "missed, with an error in a change of substrate of 0.80 eV, against a bar of 0.40 and 1.71 for predicting no change", "least_change_taken_as_resolved": "0.8 eV"}}, "failed": {"a barrier's change between two metals on one substrate": "an error of 0.44 eV, against a bar of 0.40 and 0.38 for predicting no change", "work of separation": "an error in a change of 1.04 J/m², against a bar of 0.45 and 0.54 for predicting no change"}}, "known_limit": "Against measurements of liquid metals on crystals with a gap, this method's works of separation did worse than predicting no change. They are those of ideal, clean faces, and can be many times the measured ones, above all on diamond, SiC and nitrides. Our DFT code often warns that a k-mesh, which is shifted off Γ, lacks the crystal's symmetry. For 107 bulk crystals with that warning, the HSE06 gaps were within 0.1 eV of VASP's. Its effect on the slabs is untested.", "warnings": ["Nothing tests how far the two crystals would react in time, or whether this interface could be grown. Other faces, endings or oxygen contents can give very different values."], "caution": "Some of these results are doubtful; see the notes after them.", "substrate": {"formula": "CdSe", "space_group": "F-43m", "lattice_lengths_A": [6.111, 6.111, 6.111], "face": "(110)", "cells_in_the_ending": 1, "outer_planes_before_relaxing": "CdSe, CdSe at 2.2 Å", "on_the_relaxed_bare_face": "each element's outermost atom lies at a depth of 0.0 Å for Se and 0.7 Å for Cd", "hse06_gap_eV": 1.39, "r2scan_rvv10_gap_without_spin_orbit_coupling_eV": 1.01, "spin_orbit_coupling_included": true, "bare_ionisation_energy_eV": 6.18, "bare_electron_affinity_eV": 4.79}, "film": {"formula": "Ta2Ni", "space_group": "I4/mcm", "lattice_lengths_A": [6.167, 6.167, 4.831], "face": "(110)", "cells_in_the_ending": 1, "outer_planes_before_relaxing": "Ta₂, Ta at 1.4 Å, Ni₂ at 2.2 Å, Ta at 3.0 Å", "on_the_relaxed_bare_face": "each element's outermost atom lies at a depth of 0.0 Å for Ta and 2.1 Å for Ni", "note": "The lattice lengths are the unstrained crystal's, and the bare levels the strained film's.", "bare_work_function_eV": 3.97}, "fit": "5 cells of Ta₂Ni(110) on 4 of CdSe(110), with [1-10] along [1-10], in 105.6 Å² and 178 atoms; the film is strained by +1.2% and −0.9% in the plane and +0.2% along its normal", "values": {"electron_barrier_eV": -0.22, "hole_barrier_eV": 1.61, "work_of_separation_J_per_m2": 2.5, "shortest_distance_across_A": 2.55, "interface_dipole_eV": -0.6}, "standard_errors": {"electron_barrier_eV": 0.22, "hole_barrier_eV": 0.22, "interface_dipole_eV": 0.22}, "definitions": {"electron_barrier_eV": "The substrate's conduction edge less the Fermi level.", "hole_barrier_eV": "The Fermi level less the substrate's valence edge.", "work_of_separation_J_per_m2": "The energy to part the interface into two relaxed slabs, with the film still strained.", "shortest_distance_across_A": "The shortest distance between an atom of the substrate and one of the film.", "interface_dipole_eV": "How far joining raises the film's levels against the substrate's, from where a common vacuum level puts them.", "standard_errors": "Rough allowances for tied endings, a field in a slab, charge in r²SCAN's bands or a semimetal's gap on the k-mesh. They aren't statistical, and leave out the method's own error."}, "search": ["the learned potential PET-MAD, with D3's dispersion, relaxed 30 placings of 3 pairs of endings, and has a work of separation of 2.47 J/m² for this one", "CdSe ends, before relaxing and in one cell of its face, in CdSe, CdSe at 2.2 Å", "Ta₂Ni ends, before relaxing and in one cell of its face, in Ta₂, Ta at 1.4 Å, Ni₂ at 2.2 Å, Ta at 3.0 Å"], "other_endings": ["in the same DFT with Ta₂Ni ending in Ta, Ni₂ at 0.8 Å, Ta at 1.6 Å, Ta₂ at 3.0 Å, which ranks 0.78 J/m² behind: electron barrier −0.19 eV, hole barrier 1.58 eV, dipole −0.55 eV and work of separation 1.73 J/m², with a bare work function of 4.05 eV for Ta₂Ni and Ta–Se nearest across (its joined cell's furthest atom, of Se, moved 1.19 Å; less sure, for charge in r²SCAN's own bands, a negative barrier and the start of a reaction or of mixing)", "in the same DFT with Ta₂Ni ending in Ni₂, Ta at 0.8 Å, Ta₂ at 2.2 Å, which ranks 0.84 J/m² behind: electron barrier −0.07 eV, hole barrier 1.46 eV, dipole −0.36 eV and work of separation 1.88 J/m², with a bare work function of 4.36 eV for Ta₂Ni and Ni–Se nearest across (its joined cell's furthest atom, of Cd, moved 1.60 Å; less sure, for charge in r²SCAN's own bands, a negative barrier and a rearranged joined cell)"], "bonding": "shortest distance across 2.55 Å (Ta–Se, the film's atom first); contacts within 1.17 times their covalent radii and 0.7 Å of both atoms' shortest: Ta–Se 9.5 per nm² at 2.55–2.88 Å, Ta–Cd 16.1 per nm² at 2.77–3.37 Å", "structure": {"cell_A": [[-8.642, 0.0, 0.0], [-4.321, -12.222, 0.0], [0.0, 0.0, 48.0]], "symbols": "Cd Se Cd Se Cd Se Cd Se Cd Se Cd Se Cd Se Cd Se Cd Se Cd Se Cd Se Cd Se Cd Se Cd Se Cd Se Cd Se Cd Se Cd Se Cd Se Cd Se Cd Se Cd Se Cd Se Cd Se Cd Se Cd Se Cd Se Cd Se Cd Se Cd Se Cd Se Cd Se Cd Se Cd Se Cd Se Cd Se Cd Se Cd Se Cd Se Cd Se Cd Se Cd Se Cd Se Cd Se Ta Ni Ni Ta Ta Ta Ta Ni Ni Ta Ta Ta Ta Ni Ni Ta Ta Ta Ta Ni Ni Ta Ta Ta Ta Ni Ni Ta Ta Ta Ta Ni Ni Ta Ta Ta Ta Ni Ni Ta Ta Ta Ta Ni Ni Ta Ta Ta Ta Ni Ni Ta Ta Ta Ta Ni Ni Ta Ta Ta Ta Ni Ni Ta Ta Ta Ta Ni Ni Ta Ta Ta Ta Ni Ni Ta Ta Ta Ta Ni Ni Ta Ta Ta Ta Ni Ni Ta Ta Ta", "substrate_atoms": 88, "positions_from_the_learned_potential_A": [[-8.64, -5.63, 7.25], [-6.48, -4.42, 6.51], [-6.48, -3.04, 8.74], [-8.64, -1.51, 8.91], [-8.64, -6.07, 11.06], [-6.48, -4.54, 10.98], [-6.48, -3.06, 13.17], [-8.64, -1.53, 13.17], [-8.64, -6.11, 15.33], [-6.48, -4.58, 15.33], [-6.48, -3.06, 17.49], [-8.64, -1.53, 17.49], [-8.64, -6.11, 19.65], [-6.48, -4.58, 19.65], [-6.48, -3.06, 21.81], [-8.64, -1.53, 21.81], [-8.67, -6.18, 24.01], [-6.49, -4.7, 23.88], [-6.46, -2.87, 25.68], [-8.54, -1.37, 26.12], [-8.41, -7.64, 28.73], [-6.15, -4.23, 28.07], [-4.32, -5.63, 7.25], [-2.15, -4.42, 6.51], [-2.16, -3.04, 8.74], [-4.32, -1.51, 8.91], [-4.32, -6.07, 11.06], [-2.16, -4.54, 10.98], [-2.16, -3.06, 13.17], [-4.32, -1.53, 13.17], [-4.32, -6.11, 15.33], [-2.16, -4.58, 15.33], [-2.16, -3.06, 17.49], [-4.32, -1.53, 17.49], [-4.32, -6.11, 19.65], [-2.16, -4.58, 19.65], [-2.16, -3.06, 21.81], [-4.32, -1.53, 21.81], [-4.31, -6.18, 23.98], [-2.17, -4.63, 23.95], [-2.09, -2.72, 25.72], [-4.33, -1.41, 26.05], [-3.99, -5.97, 28.47], [-1.99, -4.15, 28.06], [-8.64, -11.74, 7.25], [-6.48, -10.53, 6.51], [-6.48, -9.15, 8.74], [-8.64, -7.62, 8.91], [-8.64, -12.18, 11.06], [-6.48, -10.65, 10.98], [-6.48, -9.17, 13.17], [-8.64, -7.64, 13.17], [-4.32, 0.0, 15.33], [-6.48, -10.69, 15.33], [-6.48, -9.17, 17.49], [-8.64, -7.64, 17.49], [-8.64, -12.22, 19.65], [-6.48, -10.69, 19.65], [-6.48, -9.17, 21.81], [-8.64, -7.64, 21.81], [-8.61, -12.11, 23.9], [-6.43, -10.63, 24.02], [-6.37, -9.26, 26.31], [-8.61, -7.82, 26.13], [-4.37, -0.61, 28.59], [-6.39, -11.34, 28.05], [-4.32, -11.74, 7.25], [-10.8, -10.53, 6.51], [-10.8, -9.15, 8.74], [-4.32, -7.62, 8.91], [-4.32, -12.18, 11.06], [-10.8, -10.65, 10.98], [-10.8, -9.17, 13.17], [-4.32, -7.64, 13.17], [0.0, 0.0, 15.33], [-10.8, -10.69, 15.33], [-10.8, -9.17, 17.49], [-4.32, -7.64, 17.49], [-4.32, -12.22, 19.65], [-10.8, -10.69, 19.65], [-10.8, -9.17, 21.81], [-4.32, -7.64, 21.81], [-4.3, -12.13, 23.87], [-10.8, -10.63, 24.04], [-10.92, -9.05, 26.14], [-4.38, -7.5, 26.28], [-8.33, -2.41, 28.6], [-11.66, -10.17, 28.83], [-8.4, -10.18, 41.49], [-10.56, -6.51, 41.04], [-10.56, -8.96, 41.04], [-8.4, -7.74, 40.16], [-9.78, -10.18, 38.83], [-7.02, -10.18, 38.83], [-8.4, -7.74, 37.45], [-10.56, -8.96, 36.68], [-10.56, -6.51, 36.68], [-8.4, -10.18, 35.89], [-9.78, -7.73, 34.53], [-7.03, -7.73, 34.53], [-8.37, -10.19, 33.15], [-10.57, -6.53, 32.36], [-10.56, -8.97, 32.41], [-8.4, -7.74, 31.49], [-9.64, -10.19, 30.4], [-7.0, -10.14, 30.23], [-4.08, -7.74, 41.49], [-6.24, -4.07, 41.04], [-6.24, -6.51, 41.04], [-4.08, -5.29, 40.16], [-5.46, -7.74, 38.83], [-11.35, -7.74, 38.83], [-4.08, -5.29, 37.45], [-6.24, -6.51, 36.68], [-6.24, -4.07, 36.68], [-4.08, -7.74, 35.89], [-5.45, -5.28, 34.52], [-2.71, -5.29, 34.51], [-4.08, -7.74, 33.13], [-6.24, -4.07, 32.35], [-6.25, -6.51, 32.38], [-4.08, -5.31, 31.47], [-5.49, -7.72, 30.36], [-11.34, -7.83, 30.35], [-8.4, -5.29, 41.49], [-1.92, -1.63, 41.04], [-1.92, -4.07, 41.04], [-8.4, -2.85, 40.16], [-9.78, -5.29, 38.83], [-7.02, -5.29, 38.83], [-8.4, -2.85, 37.45], [-1.92, -4.07, 36.68], [-1.92, -1.62, 36.68], [-8.4, -5.29, 35.89], [-1.14, -2.85, 34.51], [-7.03, -2.85, 34.51], [-8.41, -5.3, 33.11], [-1.92, -1.63, 32.35], [-1.93, -4.08, 32.34], [-8.4, -2.85, 31.48], [-9.79, -5.32, 30.25], [-7.08, -5.3, 30.26], [-4.08, -2.85, 41.49], [-10.56, -11.4, 41.04], [-6.24, -1.63, 41.04], [-4.08, -0.4, 40.16], [-5.46, -2.85, 38.83], [-2.7, -2.85, 38.83], [-4.08, -0.4, 37.45], [-6.24, -1.62, 36.68], [-10.56, -11.4, 36.68], [-4.08, -2.85, 35.89], [-5.45, -0.42, 34.52], [-2.7, -0.41, 34.52], [-4.08, -2.85, 33.1], [-10.56, -11.4, 32.39], [-6.24, -1.62, 32.34], [-4.06, -0.41, 31.47], [-5.46, -2.85, 30.24], [-2.73, -2.84, 30.25], [-8.4, -0.4, 41.49], [-6.24, -8.96, 41.04], [-6.24, -11.4, 41.04], [-4.08, -10.18, 40.16], [-1.14, -0.4, 38.83], [-7.02, -0.4, 38.83], [-4.08, -10.18, 37.45], [-6.24, -11.4, 36.68], [-6.24, -8.96, 36.68], [-8.4, -0.4, 35.89], [-5.45, -10.19, 34.53], [-11.36, -10.19, 34.53], [-8.41, -0.4, 33.11], [-6.24, -8.95, 32.4], [-6.24, -11.4, 32.36], [-4.15, -10.18, 31.42], [-1.17, -0.39, 30.24], [-7.04, -0.34, 30.3]], "relaxed_positions_A": [[-8.64, -5.63, 7.25], [-6.48, -4.42, 6.51], [-6.48, -3.04, 8.74], [-8.64, -1.51, 8.91], [-8.64, -6.07, 11.06], [-6.48, -4.54, 10.98], [-6.48, -3.06, 13.17], [-8.64, -1.53, 13.17], [-8.64, -6.11, 15.33], [-6.48, -4.58, 15.33], [-6.48, -3.06, 17.49], [-8.64, -1.53, 17.49], [-8.64, -6.11, 19.65], [-6.48, -4.58, 19.65], [-6.48, -3.06, 21.81], [-8.64, -1.53, 21.81], [-8.67, -6.19, 24.04], [-6.49, -4.72, 23.85], [-6.44, -2.89, 25.66], [-8.55, -1.42, 26.05], [-8.39, -7.62, 28.75], [-6.2, -4.22, 28.06], [-4.32, -5.63, 7.25], [-2.15, -4.42, 6.51], [-2.16, -3.04, 8.74], [-4.32, -1.51, 8.91], [-4.32, -6.07, 11.06], [-2.16, -4.54, 10.98], [-2.16, -3.06, 13.17], [-4.32, -1.53, 13.17], [-4.32, -6.11, 15.33], [-2.16, -4.58, 15.33], [-2.16, -3.06, 17.49], [-4.32, -1.53, 17.49], [-4.32, -6.11, 19.65], [-2.16, -4.58, 19.65], [-2.16, -3.06, 21.81], [-4.32, -1.53, 21.81], [-4.32, -6.2, 24.02], [-2.17, -4.66, 23.92], [-2.12, -2.76, 25.71], [-4.33, -1.4, 26.03], [-4.04, -5.88, 28.55], [-1.97, -4.14, 28.07], [-8.64, -11.74, 7.25], [-6.48, -10.53, 6.51], [-6.48, -9.15, 8.74], [-8.64, -7.62, 8.91], [-8.64, -12.18, 11.06], [-6.48, -10.65, 10.98], [-6.48, -9.17, 13.17], [-8.64, -7.64, 13.17], [-4.32, 0.0, 15.33], [-6.48, -10.69, 15.33], [-6.48, -9.17, 17.49], [-8.64, -7.64, 17.49], [-8.64, -12.22, 19.65], [-6.48, -10.69, 19.65], [-6.48, -9.17, 21.81], [-8.64, -7.64, 21.81], [-8.61, -12.1, 23.91], [-6.43, -10.63, 23.99], [-6.37, -9.26, 26.29], [-8.61, -7.84, 26.14], [-4.3, -0.6, 28.63], [-6.36, -11.32, 28.05], [-4.32, -11.74, 7.25], [-10.8, -10.53, 6.51], [-10.8, -9.15, 8.74], [-4.32, -7.62, 8.91], [-4.32, -12.18, 11.06], [-10.8, -10.65, 10.98], [-10.8, -9.17, 13.17], [-4.32, -7.64, 13.17], [0.0, 0.0, 15.33], [-10.8, -10.69, 15.33], [-10.8, -9.17, 17.49], [-4.32, -7.64, 17.49], [-4.32, -12.22, 19.65], [-10.8, -10.69, 19.65], [-10.8, -9.17, 21.81], [-4.32, -7.64, 21.81], [-4.3, -12.14, 23.89], [-10.8, -10.63, 24.02], [-10.93, -9.06, 26.15], [-4.37, -7.51, 26.31], [-8.36, -2.39, 28.62], [-11.72, -10.18, 28.89], [-8.41, -10.18, 41.56], [-10.57, -6.52, 41.12], [-10.57, -8.96, 41.12], [-8.41, -7.74, 40.24], [-9.79, -10.19, 38.9], [-7.03, -10.19, 38.9], [-8.41, -7.74, 37.52], [-10.57, -8.96, 36.76], [-10.57, -6.52, 36.75], [-8.41, -10.19, 35.96], [-9.78, -7.74, 34.58], [-7.03, -7.74, 34.59], [-8.39, -10.19, 33.17], [-10.57, -6.53, 32.4], [-10.58, -8.97, 32.43], [-8.39, -7.74, 31.52], [-9.66, -10.19, 30.4], [-7.02, -10.17, 30.27], [-4.08, -7.74, 41.56], [-6.25, -4.07, 41.12], [-6.25, -6.52, 41.12], [-4.09, -5.3, 40.24], [-5.47, -7.74, 38.9], [-11.35, -7.74, 38.9], [-4.08, -5.29, 37.52], [-6.25, -6.52, 36.76], [-6.25, -4.07, 36.75], [-4.08, -7.74, 35.96], [-5.46, -5.28, 34.57], [-2.71, -5.29, 34.57], [-4.09, -7.74, 33.18], [-6.24, -4.07, 32.39], [-6.25, -6.51, 32.43], [-4.1, -5.3, 31.51], [-5.5, -7.74, 30.37], [-11.34, -7.78, 30.36], [-8.41, -5.29, 41.56], [-1.93, -1.63, 41.12], [-1.93, -4.07, 41.12], [-8.41, -2.85, 40.24], [-9.79, -5.3, 38.9], [-7.03, -5.3, 38.9], [-8.41, -2.85, 37.52], [-1.93, -4.07, 36.76], [-1.93, -1.63, 36.75], [-8.41, -5.3, 35.96], [-1.14, -2.86, 34.56], [-7.03, -2.85, 34.56], [-8.4, -5.3, 33.16], [-1.92, -1.63, 32.4], [-1.92, -4.08, 32.39], [-8.41, -2.86, 31.51], [-9.78, -5.33, 30.27], [-7.04, -5.31, 30.27], [-4.08, -2.85, 41.56], [-10.57, -11.41, 41.12], [-6.25, -1.63, 41.12], [-4.09, -0.41, 40.24], [-5.47, -2.85, 38.9], [-2.71, -2.85, 38.9], [-4.08, -0.41, 37.52], [-6.25, -1.63, 36.76], [-10.57, -11.41, 36.75], [-4.08, -2.85, 35.96], [-5.46, -0.41, 34.57], [-2.71, -0.42, 34.58], [-4.08, -2.85, 33.14], [-10.57, -11.4, 32.41], [-6.25, -1.62, 32.4], [-4.05, -0.4, 31.5], [-5.45, -2.84, 30.26], [-2.72, -2.84, 30.28], [-8.41, -0.41, 41.56], [-6.25, -8.96, 41.12], [-6.25, -11.41, 41.12], [-4.09, -10.18, 40.24], [-1.15, -0.41, 38.9], [-7.03, -0.41, 38.9], [-4.08, -10.18, 37.52], [-6.25, -11.41, 36.76], [-6.25, -8.96, 36.75], [-8.41, -0.41, 35.96], [-5.46, -10.19, 34.59], [-11.36, -10.19, 34.58], [-8.42, -0.4, 33.16], [-6.24, -8.96, 32.44], [-6.24, -11.41, 32.42], [-4.15, -10.18, 31.49], [-1.17, -0.38, 30.26], [-7.03, -0.41, 30.35]], "largest_force_eV_per_A": 0.031}, "notes_on_the_results": {"warnings": ["The Fermi level has reached r²SCAN's own conduction band, whose carriers hold it back, so the barriers are less sure. The edges are read just behind the relaxed atoms.", "A negative barrier's size isn't reliable, since the edges were corrected after the charge had settled, and the k-mesh misses the band's extremum. It means that there is little or no barrier, and that the other is about the gap.", "The joined cell has rearranged, moving an atom of Cd in CdSe by 2.4 Å, and another search could end elsewhere.", "The crystals have begun to react or mix, and the values include that. These atoms have lost at least half of their shortest bonds to their own crystal, and are bonded to the other: 1 Cd of CdSe (from Se to Ta) and 1 Se of CdSe (from Cd to Ta)."]}, "run_times": ["structure search with the learned potential PET-MAD and D3 (178 atoms): 389 s on 16 vCPUs (AMD EPYC).", "r²SCAN+rVV10 potentials and edges of a bulk crystal in our DFT code (2 atoms): 6 s on 16 vCPUs (Intel Xeon).", "HSE06 band edges of a bulk crystal in our DFT code (2 atoms): 11 s on 16 vCPUs (Intel Xeon).", "r²SCAN+rVV10 relaxation of a slab in our DFT code, 7 runs (88 to 178 atoms): 109 to 1,088 s each on 16 vCPUs (AMD EPYC, Intel Xeon).", "r²SCAN+rVV10 single point of a slab in our DFT code, 3 runs (178 atoms): 570 to 1,189 s each on 60 vCPUs (Intel Xeon).", "r²SCAN+rVV10 single point of a slab in our DFT code, 4 runs (88 to 90 atoms): 196 to 413 s each on 16 vCPUs (AMD EPYC, Intel Xeon)."]}